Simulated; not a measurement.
{"step": "Si–N + a free H atom → Si• + H–N", "site": "one of the stack's own Si–N bonds", "place": "1.1 Å into the amorphous Si₃N₄ from interface 2, the N face, (000-1), of GaN under Si₃N₄", "stack": "Si₃N₄ on the polar faces of GaN", "series": ["the reactions of one bond (at Si188–N274, one of the stack's own Si–N bonds) in a stack of Si₃N₄ on the polar faces of GaN, by the reagent"], "model": "The clean cell has 292 atoms and is 11.5 × 11.5 Å in the plane. It repeats 12 Å of GaN and 11 Å of amorphous Si₃N₄, with no vacuum. In the plane the GaN has r²SCAN's lattice constant (a = 3.184 Å). The film is one small network of about 3.0 g/cm³, which stands in for the glass. 10% of its atoms are H, which its band edges and permittivity leave out. Interface 1 has 13 Ga–N bonds to the film. Interface 2 has seven N–Si bonds to the film, with three threefold N atoms left unbonded to it. Both faces' bonding was chosen by counting electrons, to fill every bond and to offset the crystal's polarisation. In r²SCAN the highest filled level, which lies mostly on N in the film, is 0.4 eV over the channel's valence edge. The cell has one twofold N atom, five fourfold N atoms and one fivefold Si atom. The cell is one of 48 networks that were annealed by switching bonds under a model of springs, with 21 H atoms on chosen sorts of site. The learned potential PET-MAD relaxed the lowest, and r²SCAN chose among eight for a low energy, a clean gap, a small field in the channel and a usual density. The cell was aged until 47 anneals and pushes with PET-MAD proposed nothing that r²SCAN put 0.01 eV lower. r²SCAN then relaxed its atoms and its period. A real interface has many local structures, and this is only one.", "method": "Plane-wave PAW DFT, with waves that fade out about a cutoff of 510 eV and end at 561, the one k-point (¼, ¼, ¼) and 0.01 eV of Gaussian smearing. A model of springs sketched routes for this step, with its possible partners and the sides from which they meet. PET-MAD and another learned potential followed those, and proposed 2 routes. The meta-GGA r²SCAN took a single point at each one's top, and relaxed the ends of each, with all atoms free in a fixed lattice.", "no_result": "No barrier could be calculated, as no route that was tried had both two stable ends and a converged band.", "each_route_in_r²SCAN": ["Its start had the H atom bonded to the stack, and not free.", "Its start had the H atom bonded to the stack, and not free."], "what_one_route's_ends_relaxed_to_in_r²SCAN": {"start": [{"atom": "H293", "bonds_angstrom": {"N1": 1.021}}, {"atom": "Si188", "bonds_angstrom": {"N249": 1.703, "N4": 1.728, "N259": 1.75, "N274": 1.857}, "bond_angles_degrees": [100.9, 105.4, 106.7, 108.8, 110.4, 124.0]}, {"atom": "N274", "bonds_angstrom": {"Si187": 1.741, "Si192": 1.755, "Si188": 1.857}, "bond_angles_degrees": [104.6, 123.6, 125.4]}], "end": [{"atom": "H293", "bonds_angstrom": {"N274": 1.086}}, {"atom": "Si188", "bonds_angstrom": {"N249": 1.682, "N4": 1.7, "N259": 1.708, "N274": 2.072}, "bond_angles_degrees": [94.8, 103.0, 109.4, 111.4, 114.2, 123.2]}, {"atom": "N274", "bonds_angstrom": {"H293": 1.086, "Si187": 1.792, "Si192": 1.82, "Si188": 2.072}, "bond_angles_degrees": [92.5, 104.2, 106.0, 106.8, 121.6, 122.8]}]}, "run_times": ["r²SCAN relaxation (292 atoms): 60 s on 16 vCPUs (AMD EPYC).", "r²SCAN single point with a search for lower states in the DFT code (292 atoms): 124 s on 16 vCPUs (AMD EPYC).", "sketches of the reaction's routes from a model of springs: 3 s on 2 vCPUs (Intel Xeon).", "searches for saddles and their ends with a learned potential, and not DFT (293 atoms): 16 s on one shared H100.", "r²SCAN single point, 2 runs (293 atoms): 134 to 224 s each on 16 vCPUs (Intel Xeon).", "r²SCAN relaxation of a reaction's end in the DFT code, 4 runs (293 atoms): 194 to 383 s each on 16 vCPUs (AMD EPYC).", "search of the reaction's routes with the learned potential PET-MAD (293 atoms): 1,192 s on 16 vCPUs (Intel Xeon)."]}